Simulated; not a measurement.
{"material": "R32 Ni₃S₂(01-12) on Cm AlGa₃N₄(010) [wurtzite (11-20)]", "family": "metals on semiconductors and insulators", "design": {"substrate": "AlGa3N4", "film": "Ni3S2", "fit": 1}, "method": "One abrupt interface between two stoichiometric slabs in vacuum, at 0 K, with the film strained to the substrate. Indices are on the axes of each space group's standard setting. Each crystal was relaxed beforehand in r²SCAN+rVV10 in VASP. The learned potential PET-MAD ranked its faces and endings, and with D3 chose the arrangement, and but for magnetic metals and some other magnets set the film's thinning and inner displacements and each slab's far face, which DFT holds as they are. r²SCAN+rVV10 in our DFT code (PAW, 480 eV, dipole correction) relaxed up to 6 Å on each side of the interface, and the same atoms of each slab alone, for up to three pairs of endings. The values are those of the pair with the highest work of separation less the cost of its two cuts, which is the potential's less what the bare slabs gain in DFT. Band edges are those of the unstrained bulk crystals in HSE06, plus any spin–orbit shift from r²SCAN in VASP, lined up by the atoms' potentials in each slab's middle, and followed to the interface along any field there.", "check_against_measurements": {"summary": "The barriers were compared with published measurements on 249 pairs, whatever face was measured and with a pair's two barriers related by its measured gap, and were 0.45 eV off for electrons and 0.53 for holes (root mean square), with the largest misses on wide gaps. Their differences between two substrates under one metal beat predicting none, though for electrons only narrowly without the gaps of over 5 eV, but those between two metals on one substrate didn't: they were 0.44 eV off against 0.38, though 70% of those measured at 0.2 eV or more had the right sign. The works were compared with those of 62 pairs, mostly from liquid drops on ceramics or glass and then raised by 28% (the median by which the solid metals' calculated surface energies exceed their liquids' measured surface tensions), and were 0.76 J/m² too high on average, most of all on nitrides, SiC and diamond, and their differences were worse than predicting none (1.04 against 0.54 J/m²). The dipole is unchecked. Where two metals' barriers were calculated to differ by 0.65 eV or more, the measured difference was typically a third of that, so a ranking of metals is the calculation's, and may not hold in real contacts. The 25 electron barriers that were calculated at 0.6 eV or less, with 1.5 eV or more for holes, were 0.5 eV too low on average. About a fifth of the library was added after this comparison: most of its magnets, ordered alloys and semimetals, every crystal of over 24 atoms, and those with Pr, Nd or a noble gas. Eleven electron barriers with those metals, seven of them Cr's, were then 0.77 eV off, or 0.43 without Cr on BN, which was 2.2 eV too low. Three more were stopped unfinished.", "properties": {"electron barrier": {"bar": "missed, with an error in a change of substrate of 0.63 eV, against a bar of 0.40 and 1.31 for predicting no change", "least_change_taken_as_resolved": "0.65 eV"}, "hole barrier": {"bar": "missed, with an error in a change of substrate of 0.80 eV, against a bar of 0.40 and 1.71 for predicting no change", "least_change_taken_as_resolved": "0.8 eV"}}, "failed": {"a barrier's change between two metals on one substrate": "an error of 0.44 eV, against a bar of 0.40 and 0.38 for predicting no change", "work of separation": "an error in a change of 1.04 J/m², against a bar of 0.45 and 0.54 for predicting no change"}}, "known_limit": "Against measurements of liquid metals on crystals with a gap, this method's works of separation did worse than predicting no change. They are those of ideal, clean faces, and can be many times the measured ones, above all on diamond, SiC and nitrides. Our DFT code often warns that a k-mesh, which is shifted off Γ, lacks the crystal's symmetry. For 107 bulk crystals with that warning, the HSE06 gaps were within 0.1 eV of VASP's. Its effect on the slabs is untested.", "warnings": ["AlGa₃N₄ is a small ordered cell, which stands for a crystal whose mixed atoms are usually disordered. Its gap and band edges may differ from a random one's by a few tenths of an eV.", "Nothing tests how far the two crystals would react in time, or whether this interface could be grown. Other faces, endings or oxygen contents can give very different values."], "caution": "Some of these results are doubtful; see the notes after them.", "substrate": {"formula": "AlGa3N4", "space_group": "Cm", "lattice_lengths_A": [11.642, 3.161, 5.475], "face": "(010)", "cells_in_the_ending": 1, "outer_planes_before_relaxing": "AlGa₃N₄, AlGa₃N₄ at 1.6 Å", "on_the_relaxed_bare_face": "each element's outermost atom lies at a depth of 0.0 Å for N, 0.2 Å for Ga and 0.3 Å for Al", "hse06_gap_eV": 3.73, "r2scan_rvv10_gap_without_spin_orbit_coupling_eV": 2.87, "spin_orbit_coupling_included": true, "bare_ionisation_energy_eV": 6.68, "bare_electron_affinity_eV": 2.95}, "film": {"formula": "Ni3S2", "space_group": "R32", "lattice_lengths_A": [5.659, 5.659, 7.032], "face": "(01-12)", "cells_in_the_ending": 1, "outer_planes_before_relaxing": "Ni, Ni at 0.7 Å, S₂ at 1.4 Å, Ni at 2.1 Å", "on_the_relaxed_bare_face": "each element's outermost atom lies at a depth of 0.0 Å for Ni and 0.2 Å for S", "note": "The lattice lengths are the unstrained crystal's, and the bare levels the strained film's.", "bare_work_function_eV": 4.58}, "fit": "5 cells of Ni₃S₂(01-12) on 2 of AlGa₃N₄(010), with [2-1-10] along [001], in 112.5 Å² and 317 atoms; the film is strained by +2.2% and −3.2% in the plane and +0.8% along its normal", "values": {"electron_barrier_eV": 1.65, "hole_barrier_eV": 2.09, "work_of_separation_J_per_m2": 1.87, "shortest_distance_across_A": 1.91, "interface_dipole_eV": -0.02}, "standard_errors": {}, "definitions": {"electron_barrier_eV": "The substrate's conduction edge less the Fermi level.", "hole_barrier_eV": "The Fermi level less the substrate's valence edge.", "work_of_separation_J_per_m2": "The energy to part the interface into two relaxed slabs, with the film still strained.", "shortest_distance_across_A": "The shortest distance between an atom of the substrate and one of the film.", "interface_dipole_eV": "How far joining raises the film's levels against the substrate's, from where a common vacuum level puts them."}, "search": ["the learned potential PET-MAD, with D3's dispersion, relaxed 96 placings of 3 pairs of endings, and has a work of separation of 1.89 J/m² for this one", "AlGa₃N₄ ends, before relaxing and in one cell of its face, in AlGa₃N₄, AlGa₃N₄ at 1.6 Å", "Ni₃S₂ ends, before relaxing and in one cell of its face, in Ni, Ni at 0.7 Å, S₂ at 1.4 Å, Ni at 2.1 Å", "AlGa₃N₄'s indices are on its ordered cell's axes, and its (010) is the (11-20) face of its parent wurtzite", "Ni₃S₂ is chiral, and the search may have laid it in either hand"], "other_endings": ["in the same DFT with Ni₃S₂ ending in Ni, S₂ at 0.7 Å, Ni at 1.4 Å, Ni at 2.1 Å, which ranks 0.75 J/m² behind: electron barrier 1.97 eV, hole barrier 1.76 eV, dipole +0.43 eV and work of separation 1.09 J/m², with a bare work function of 5.35 eV for Ni₃S₂ and Ni–N nearest across (its joined cell's furthest atom, of Ni, moved 0.69 Å)", "in the same DFT with Ni₃S₂ ending in S, Ni at 0.7 Å, Ni at 1.4 Å, Ni at 2.1 Å (the cut goes through a plane of S₂, and leaves it partly filled, with S), which ranks 0.77 J/m² behind: electron barrier 1.85 eV, hole barrier 1.88 eV, dipole +0.25 eV and work of separation 1.09 J/m², with a bare work function of 5.05 eV for Ni₃S₂ and Ni–N nearest across (its joined cell's furthest atom, of S, moved 1.91 Å; less sure, for a rearranged joined cell)"], "bonding": "shortest distance across 1.91 Å (Ni–N, the film's atom first); contacts within 1.17 times their covalent radii and 0.7 Å of both atoms' shortest: Ni–N 8.0 per nm² at 1.91–2.10 Å, Ni–Ga 4.4 per nm² at 2.24–2.50 Å, Ni–Al 1.8 per nm² at 2.46 Å", "structure": {"cell_A": [[5.475, 0.0, 0.0], [0.002, 20.548, 0.0], [0.0, 0.0, 46.08]], "symbols": "Ga Ga Ga Al N N N N Ga Ga Ga Al N N N N Ga Ga Ga Al N N N N Ga Ga Ga Al N N N N Ga Ga Ga Al N N N N Ga Ga Ga Al N N N N Ga Ga Ga Al N N N N Ga Ga Ga Al N N N N Ga Ga Ga Al N N N N Ga Ga Ga Al N N N N Ga Ga Ga Al N N N N Ga Ga Ga Al N N N N Ga Ga Ga Al N N N N Ga Ga Ga Al N N N N Ga Ga Ga Al N N N N Ga Ga Ga Al N N N N Ga Ga Ga Al N N N N Ga Ga Ga Al N N N N Ga Ga Ga Al N N N N Ga Ga Ga Al N N N N Ga Ga Ga Al N N N N Ga Ga Ga Al N N N N Ga Ga Ga Al N N N N Ga Ga Ga Al N N N N Ni S S Ni Ni Ni S S Ni Ni Ni S S Ni Ni Ni S S Ni Ni Ni S S Ni Ni Ni S S Ni Ni Ni S S Ni Ni Ni S S Ni Ni Ni S S Ni Ni Ni S S Ni Ni Ni S S Ni Ni Ni S S Ni Ni Ni S S Ni Ni Ni S S Ni Ni Ni S S Ni Ni Ni S S Ni Ni Ni S S Ni Ni Ni S S Ni Ni Ni S S Ni Ni Ni S S Ni Ni Ni S S Ni Ni Ni S S Ni Ni Ni S S Ni Ni Ni S S Ni Ni Ni S S Ni Ni", "substrate_atoms": 192, "positions_from_the_learned_potential_A": [[2.54, 5.03, 7.27], [1.08, 2.45, 7.28], [2.56, 20.45, 7.27], [1.09, 7.61, 7.3], [2.76, 3.22, 7.12], [0.88, 0.65, 7.02], [2.71, 8.36, 7.07], [0.9, 5.85, 7.06], [5.45, 10.28, 8.58], [3.67, 7.72, 8.6], [5.46, 5.15, 8.58], [3.66, 2.59, 8.62], [0.04, 8.32, 8.65], [3.65, 5.78, 8.63], [5.44, 3.2, 8.63], [3.65, 0.69, 8.62], [2.73, 5.14, 10.24], [0.92, 2.58, 10.24], [2.74, 0.01, 10.24], [0.92, 7.72, 10.24], [2.78, 3.17, 10.22], [0.9, 0.63, 10.2], [2.71, 8.34, 10.22], [0.91, 5.81, 10.21], [5.48, 10.27, 11.8], [3.65, 7.72, 11.8], [0.01, 5.16, 11.8], [3.65, 2.59, 11.8], [0.04, 8.31, 11.8], [3.65, 5.77, 11.8], [5.44, 3.21, 11.8], [3.66, 0.69, 11.8], [2.74, 5.14, 13.38], [0.91, 2.58, 13.38], [2.75, 0.02, 13.38], [0.92, 7.72, 13.38], [2.78, 3.17, 13.38], [0.91, 0.64, 13.38], [2.7, 8.34, 13.38], [0.92, 5.83, 13.38], [5.48, 10.27, 14.96], [3.65, 7.72, 14.96], [0.01, 5.16, 14.96], [3.65, 2.59, 14.96], [0.04, 8.31, 14.96], [3.65, 5.77, 14.96], [5.44, 3.21, 14.96], [3.66, 0.69, 14.96], [2.74, 5.14, 16.54], [0.91, 2.58, 16.54], [2.75, 0.02, 16.54], [0.92, 7.72, 16.54], [2.78, 3.17, 16.54], [0.91, 0.64, 16.54], [2.7, 8.34, 16.54], [0.92, 5.83, 16.54], [5.48, 10.27, 18.12], [3.65, 7.72, 18.12], [0.01, 5.16, 18.12], [3.65, 2.59, 18.12], [0.04, 8.31, 18.12], [3.65, 5.77, 18.12], [5.44, 3.21, 18.12], [3.66, 0.69, 18.12], [2.74, 5.13, 19.7], [0.92, 2.58, 19.68], [2.75, 0.02, 19.72], [0.92, 7.71, 19.68], [2.78, 3.17, 19.7], [0.91, 0.64, 19.71], [2.7, 8.34, 19.69], [0.92, 5.82, 19.7], [5.46, 10.27, 21.23], [3.65, 7.72, 21.24], [0.0, 5.15, 21.26], [3.65, 2.58, 21.26], [0.03, 8.32, 21.24], [3.65, 5.78, 21.3], [5.44, 3.2, 21.26], [3.64, 0.68, 21.34], [2.73, 5.18, 22.9], [0.93, 2.61, 22.84], [2.72, 0.01, 22.97], [0.91, 7.75, 22.81], [2.77, 3.23, 22.82], [0.91, 0.67, 22.88], [2.68, 8.37, 22.83], [0.93, 5.86, 22.84], [5.42, 10.27, 24.33], [3.69, 7.71, 24.29], [5.47, 5.23, 24.39], [3.72, 2.65, 24.3], [5.45, 8.38, 24.32], [3.66, 5.82, 24.48], [5.44, 3.31, 24.33], [3.67, 0.82, 24.48], [2.54, 15.3, 7.27], [1.08, 12.72, 7.28], [2.56, 10.17, 7.27], [1.09, 17.89, 7.3], [2.76, 13.49, 7.12], [0.88, 10.92, 7.02], [2.71, 18.64, 7.07], [0.9, 16.13, 7.06], [5.45, 0.0, 8.58], [3.67, 17.99, 8.6], [5.46, 15.43, 8.58], [3.67, 12.86, 8.62], [0.04, 18.6, 8.65], [3.65, 16.06, 8.63], [5.44, 13.48, 8.63], [3.65, 10.96, 8.62], [2.73, 15.41, 10.24], [0.92, 12.86, 10.24], [2.74, 10.29, 10.24], [0.92, 17.99, 10.24], [2.78, 13.45, 10.22], [0.9, 10.91, 10.2], [2.71, 18.61, 10.22], [0.91, 16.09, 10.21], [5.48, 20.55, 11.8], [3.65, 17.99, 11.8], [0.01, 15.43, 11.8], [3.65, 12.86, 11.8], [0.04, 18.59, 11.8], [3.65, 16.05, 11.8], [5.44, 13.48, 11.8], [3.66, 10.96, 11.8], [2.74, 15.41, 13.38], [0.92, 12.86, 13.38], [2.75, 10.29, 13.38], [0.92, 18.0, 13.38], [2.78, 13.45, 13.38], [0.91, 10.91, 13.38], [2.7, 18.62, 13.38], [0.92, 16.1, 13.38], [5.48, 20.55, 14.96], [3.65, 17.99, 14.96], [0.01, 15.43, 14.96], [3.65, 12.86, 14.96], [0.04, 18.59, 14.96], [3.65, 16.05, 14.96], [5.44, 13.48, 14.96], [3.66, 10.96, 14.96], [2.74, 15.41, 16.54], [0.92, 12.86, 16.54], [2.75, 10.29, 16.54], [0.92, 18.0, 16.54], [2.78, 13.45, 16.54], [0.91, 10.91, 16.54], [2.7, 18.62, 16.54], [0.92, 16.1, 16.54], [5.48, 20.55, 18.12], [3.65, 17.99, 18.12], [0.01, 15.43, 18.12], [3.65, 12.86, 18.12], [0.04, 18.59, 18.12], [3.65, 16.05, 18.12], [5.44, 13.48, 18.12], [3.66, 10.96, 18.12], [2.74, 15.42, 19.7], [0.93, 12.86, 19.68], [2.74, 10.29, 19.68], [0.92, 18.0, 19.69], [2.78, 13.46, 19.7], [0.92, 10.92, 19.68], [2.71, 18.62, 19.72], [0.93, 16.1, 19.69], [5.47, 0.0, 21.27], [3.65, 18.01, 21.31], [0.01, 15.43, 21.23], [3.68, 12.85, 21.24], [0.04, 18.59, 21.27], [3.66, 16.06, 21.29], [5.46, 13.48, 21.28], [3.66, 10.96, 21.26], [2.75, 15.38, 22.86], [0.98, 12.83, 22.83], [2.73, 10.3, 22.84], [0.9, 18.0, 22.85], [2.82, 13.44, 22.83], [0.91, 10.9, 22.79], [2.68, 18.6, 22.93], [0.95, 16.1, 22.81], [5.32, 20.53, 24.3], [3.58, 17.86, 24.53], [5.44, 15.38, 24.24], [3.74, 12.82, 24.35], [5.37, 18.59, 24.31], [3.66, 15.9, 24.48], [0.08, 13.36, 24.48], [3.62, 10.97, 24.4], [0.07, 8.98, 39.06], [4.95, 10.99, 38.88], [2.15, 8.72, 38.6], [2.94, 10.79, 38.05], [0.79, 7.61, 37.21], [2.92, 8.72, 36.55], [2.24, 10.73, 35.86], [4.97, 8.64, 35.73], [0.17, 10.67, 35.07], [3.52, 7.62, 34.37], [0.16, 8.64, 33.62], [4.96, 10.68, 32.96], [2.22, 8.61, 32.87], [2.91, 10.64, 32.21], [0.79, 7.57, 31.48], [2.92, 8.6, 30.73], [2.27, 10.64, 30.05], [4.98, 8.58, 29.96], [0.22, 10.63, 29.32], [3.57, 7.57, 28.5], [0.32, 8.62, 27.88], [5.13, 10.68, 27.19], [2.39, 8.56, 26.91], [3.07, 10.67, 26.28], [0.9, 7.49, 25.75], [0.07, 13.09, 39.06], [4.95, 15.1, 38.88], [2.15, 12.83, 38.6], [2.94, 14.9, 38.05], [0.8, 11.72, 37.21], [2.92, 12.83, 36.55], [2.24, 14.84, 35.86], [4.97, 12.75, 35.73], [0.17, 14.78, 35.07], [3.52, 11.73, 34.37], [0.16, 12.75, 33.62], [4.96, 14.79, 32.96], [2.22, 12.72, 32.87], [2.91, 14.75, 32.21], [0.79, 11.68, 31.48], [2.88, 12.71, 30.73], [2.15, 14.74, 30.09], [4.94, 12.66, 30.05], [0.03, 14.73, 29.46], [3.57, 11.64, 28.54], [0.29, 12.79, 28.02], [4.84, 14.68, 27.41], [2.44, 12.73, 26.93], [3.24, 14.61, 26.0], [0.76, 11.93, 25.81], [0.07, 17.2, 39.06], [4.95, 19.21, 38.88], [2.15, 16.94, 38.6], [2.94, 19.01, 38.05], [0.8, 15.83, 37.21], [2.92, 16.94, 36.55], [2.24, 18.95, 35.86], [4.97, 16.86, 35.73], [0.17, 18.89, 35.07], [3.52, 15.84, 34.37], [0.16, 16.86, 33.62], [4.97, 18.9, 32.96], [2.22, 16.83, 32.87], [2.91, 18.86, 32.21], [0.79, 15.79, 31.48], [2.86, 16.83, 30.76], [2.19, 18.85, 30.11], [4.9, 16.8, 30.08], [0.11, 18.82, 29.39], [3.35, 15.79, 28.58], [0.06, 16.73, 27.94], [4.87, 18.71, 27.34], [1.94, 16.29, 26.96], [2.89, 18.19, 26.84], [0.94, 14.43, 26.04], [0.07, 0.76, 39.06], [4.95, 2.77, 38.88], [2.15, 0.5, 38.6], [2.94, 2.57, 38.05], [0.8, 19.94, 37.21], [2.92, 0.5, 36.55], [2.24, 2.51, 35.86], [4.97, 0.42, 35.73], [0.17, 2.45, 35.07], [3.52, 19.95, 34.37], [0.16, 0.42, 33.62], [4.96, 2.46, 32.96], [2.22, 0.39, 32.87], [2.91, 2.42, 32.21], [0.79, 19.9, 31.48], [2.91, 0.39, 30.77], [2.27, 2.4, 30.06], [4.96, 0.36, 29.98], [0.21, 2.36, 29.3], [3.46, 19.86, 28.64], [0.08, 0.27, 27.76], [5.14, 2.38, 27.18], [2.1, 20.39, 27.03], [3.43, 1.37, 26.39], [0.9, 19.11, 25.84], [0.07, 4.87, 39.06], [4.95, 6.88, 38.88], [2.15, 4.61, 38.6], [2.94, 6.68, 38.05], [0.79, 3.5, 37.21], [2.92, 4.61, 36.55], [2.24, 6.62, 35.86], [4.97, 4.53, 35.73], [0.17, 6.56, 35.07], [3.52, 3.51, 34.37], [0.16, 4.53, 33.62], [4.96, 6.57, 32.96], [2.22, 4.5, 32.87], [2.91, 6.53, 32.21], [0.78, 3.46, 31.48], [2.92, 4.47, 30.71], [2.27, 6.55, 30.06], [4.98, 4.44, 29.97], [0.2, 6.52, 29.32], [3.58, 3.31, 28.47], [0.25, 4.48, 27.91], [5.12, 6.53, 27.21], [2.33, 4.49, 27.15], [3.1, 6.43, 26.31], [1.12, 3.41, 25.83]], "relaxed_positions_A": [[2.54, 5.03, 7.27], [1.08, 2.45, 7.28], [2.56, 20.45, 7.27], [1.09, 7.61, 7.3], [2.76, 3.22, 7.12], [0.88, 0.65, 7.02], [2.71, 8.36, 7.07], [0.9, 5.85, 7.06], [5.45, 10.28, 8.58], [3.67, 7.72, 8.6], [5.46, 5.15, 8.58], [3.66, 2.59, 8.62], [0.04, 8.32, 8.65], [3.65, 5.78, 8.63], [5.44, 3.2, 8.63], [3.65, 0.69, 8.62], [2.73, 5.14, 10.24], [0.92, 2.58, 10.24], [2.74, 0.01, 10.24], [0.92, 7.72, 10.24], [2.78, 3.17, 10.22], [0.9, 0.63, 10.2], [2.71, 8.34, 10.22], [0.91, 5.81, 10.21], [5.48, 10.27, 11.8], [3.65, 7.72, 11.8], [0.01, 5.16, 11.8], [3.65, 2.59, 11.8], [0.04, 8.31, 11.8], [3.65, 5.77, 11.8], [5.44, 3.21, 11.8], [3.66, 0.69, 11.8], [2.74, 5.14, 13.38], [0.91, 2.58, 13.38], [2.75, 0.02, 13.38], [0.92, 7.72, 13.38], [2.78, 3.17, 13.38], [0.91, 0.64, 13.38], [2.7, 8.34, 13.38], [0.92, 5.83, 13.38], [5.48, 10.27, 14.96], [3.65, 7.72, 14.96], [0.01, 5.16, 14.96], [3.65, 2.59, 14.96], [0.04, 8.31, 14.96], [3.65, 5.77, 14.96], [5.44, 3.21, 14.96], [3.66, 0.69, 14.96], [2.74, 5.14, 16.54], [0.91, 2.58, 16.54], [2.75, 0.02, 16.54], [0.92, 7.72, 16.54], [2.78, 3.17, 16.54], [0.91, 0.64, 16.54], [2.7, 8.34, 16.54], [0.92, 5.83, 16.54], [5.48, 10.27, 18.12], [3.65, 7.72, 18.12], [0.01, 5.16, 18.12], [3.65, 2.59, 18.12], [0.04, 8.31, 18.12], [3.65, 5.77, 18.12], [5.44, 3.21, 18.12], [3.66, 0.69, 18.12], [2.74, 5.13, 19.71], [0.92, 2.58, 19.69], [2.76, 0.02, 19.73], [0.92, 7.71, 19.68], [2.78, 3.17, 19.7], [0.92, 0.64, 19.71], [2.7, 8.35, 19.69], [0.93, 5.82, 19.7], [5.46, 10.27, 21.24], [3.65, 7.72, 21.25], [0.0, 5.15, 21.27], [3.66, 2.58, 21.27], [0.02, 8.32, 21.23], [3.65, 5.78, 21.29], [5.45, 3.2, 21.26], [3.65, 0.68, 21.34], [2.73, 5.18, 22.9], [0.94, 2.62, 22.85], [2.74, 0.02, 22.98], [0.9, 7.75, 22.81], [2.78, 3.23, 22.82], [0.93, 0.67, 22.89], [2.67, 8.37, 22.83], [0.93, 5.87, 22.82], [5.43, 10.27, 24.37], [3.67, 7.72, 24.31], [5.5, 5.29, 24.44], [3.73, 2.69, 24.32], [5.44, 8.38, 24.3], [3.65, 5.83, 24.47], [5.46, 3.35, 24.34], [3.71, 0.85, 24.48], [2.54, 15.3, 7.27], [1.08, 12.72, 7.28], [2.56, 10.17, 7.27], [1.09, 17.89, 7.3], [2.76, 13.49, 7.12], [0.88, 10.92, 7.02], [2.71, 18.64, 7.07], [0.9, 16.13, 7.06], [5.45, 0.0, 8.58], [3.67, 17.99, 8.6], [5.46, 15.43, 8.58], [3.67, 12.86, 8.62], [0.04, 18.6, 8.65], [3.65, 16.06, 8.63], [5.44, 13.48, 8.63], [3.65, 10.96, 8.62], [2.73, 15.41, 10.24], [0.92, 12.86, 10.24], [2.74, 10.29, 10.24], [0.92, 17.99, 10.24], [2.78, 13.45, 10.22], [0.9, 10.91, 10.2], [2.71, 18.61, 10.22], [0.91, 16.09, 10.21], [5.48, 20.55, 11.8], [3.65, 17.99, 11.8], [0.01, 15.43, 11.8], [3.65, 12.86, 11.8], [0.04, 18.59, 11.8], [3.65, 16.05, 11.8], [5.44, 13.48, 11.8], [3.66, 10.96, 11.8], [2.74, 15.41, 13.38], [0.92, 12.86, 13.38], [2.75, 10.29, 13.38], [0.92, 18.0, 13.38], [2.78, 13.45, 13.38], [0.91, 10.91, 13.38], [2.7, 18.62, 13.38], [0.92, 16.1, 13.38], [5.48, 20.55, 14.96], [3.65, 17.99, 14.96], [0.01, 15.43, 14.96], [3.65, 12.86, 14.96], [0.04, 18.59, 14.96], [3.65, 16.05, 14.96], [5.44, 13.48, 14.96], [3.66, 10.96, 14.96], [2.74, 15.41, 16.54], [0.92, 12.86, 16.54], [2.75, 10.29, 16.54], [0.92, 18.0, 16.54], [2.78, 13.45, 16.54], [0.91, 10.91, 16.54], [2.7, 18.62, 16.54], [0.92, 16.1, 16.54], [5.48, 20.55, 18.12], [3.65, 17.99, 18.12], [0.01, 15.43, 18.12], [3.65, 12.86, 18.12], [0.04, 18.59, 18.12], [3.65, 16.05, 18.12], [5.44, 13.48, 18.12], [3.66, 10.96, 18.12], [2.75, 15.42, 19.71], [0.93, 12.86, 19.69], [2.74, 10.29, 19.69], [0.92, 18.01, 19.7], [2.79, 13.46, 19.7], [0.92, 10.92, 19.68], [2.72, 18.62, 19.72], [0.93, 16.1, 19.69], [5.48, 0.01, 21.29], [3.66, 18.01, 21.32], [0.01, 15.43, 21.24], [3.68, 12.85, 21.25], [0.05, 18.6, 21.27], [3.66, 16.06, 21.29], [5.46, 13.48, 21.28], [3.66, 10.96, 21.26], [2.76, 15.38, 22.87], [0.97, 12.83, 22.84], [2.73, 10.31, 22.86], [0.92, 18.0, 22.85], [2.81, 13.43, 22.84], [0.91, 10.91, 22.8], [2.71, 18.6, 22.94], [0.96, 16.1, 22.81], [5.36, 20.52, 24.34], [3.61, 17.87, 24.56], [5.45, 15.4, 24.26], [3.74, 12.83, 24.38], [5.41, 18.58, 24.32], [3.66, 15.9, 24.49], [0.08, 13.38, 24.49], [3.62, 10.97, 24.41], [0.06, 8.96, 39.08], [4.94, 10.97, 38.9], [2.15, 8.7, 38.62], [2.93, 10.77, 38.07], [0.79, 7.59, 37.23], [2.91, 8.7, 36.57], [2.23, 10.71, 35.88], [4.96, 8.62, 35.75], [0.17, 10.65, 35.09], [3.51, 7.6, 34.39], [0.16, 8.62, 33.64], [4.96, 10.66, 32.98], [2.22, 8.59, 32.9], [2.9, 10.62, 32.23], [0.78, 7.55, 31.5], [2.9, 8.59, 30.74], [2.26, 10.64, 30.06], [4.97, 8.57, 29.98], [0.2, 10.62, 29.33], [3.55, 7.56, 28.51], [0.3, 8.6, 27.9], [5.11, 10.66, 27.2], [2.38, 8.55, 26.87], [3.02, 10.66, 26.3], [0.83, 7.45, 25.77], [0.07, 13.07, 39.08], [4.94, 15.08, 38.9], [2.15, 12.81, 38.62], [2.93, 14.88, 38.07], [0.79, 11.7, 37.23], [2.91, 12.81, 36.57], [2.23, 14.82, 35.88], [4.96, 12.73, 35.75], [0.17, 14.76, 35.09], [3.51, 11.71, 34.39], [0.16, 12.73, 33.64], [4.96, 14.77, 32.98], [2.22, 12.7, 32.9], [2.9, 14.73, 32.23], [0.78, 11.66, 31.5], [2.87, 12.71, 30.75], [2.15, 14.75, 30.11], [4.94, 12.65, 30.08], [0.03, 14.76, 29.46], [3.55, 11.67, 28.55], [0.29, 12.8, 28.06], [4.75, 14.66, 27.44], [2.39, 12.74, 26.96], [3.18, 14.6, 25.99], [0.7, 11.96, 25.84], [0.07, 17.18, 39.08], [4.94, 19.19, 38.9], [2.15, 16.92, 38.62], [2.93, 18.99, 38.07], [0.79, 15.81, 37.23], [2.91, 16.92, 36.57], [2.23, 18.93, 35.88], [4.96, 16.84, 35.75], [0.17, 18.87, 35.09], [3.51, 15.82, 34.39], [0.16, 16.84, 33.64], [4.96, 18.88, 32.98], [2.22, 16.81, 32.9], [2.9, 18.84, 32.23], [0.78, 15.77, 31.5], [2.86, 16.83, 30.8], [2.19, 18.85, 30.11], [4.9, 16.82, 30.09], [0.09, 18.83, 29.39], [3.31, 15.85, 28.6], [-0.06, 16.74, 27.85], [4.91, 18.78, 27.3], [1.86, 16.29, 26.99], [2.98, 18.06, 26.89], [0.91, 14.47, 26.08], [0.06, 0.74, 39.08], [4.94, 2.75, 38.9], [2.15, 0.48, 38.62], [2.93, 2.55, 38.07], [0.79, 19.92, 37.23], [2.91, 0.48, 36.57], [2.23, 2.49, 35.88], [4.96, 0.4, 35.75], [0.17, 2.43, 35.09], [3.51, 19.93, 34.39], [0.16, 0.4, 33.64], [4.96, 2.44, 32.98], [2.22, 0.37, 32.9], [2.9, 2.4, 32.23], [0.78, 19.88, 31.5], [2.9, 0.37, 30.8], [2.26, 2.39, 30.08], [4.95, 0.36, 30.03], [0.19, 2.35, 29.34], [3.45, 19.87, 28.65], [0.05, 0.3, 27.78], [5.11, 2.4, 27.2], [2.08, 20.43, 27.08], [3.4, 1.4, 26.39], [1.01, 19.08, 25.84], [0.06, 4.85, 39.08], [4.94, 6.86, 38.9], [2.15, 4.59, 38.62], [2.93, 6.66, 38.07], [0.79, 3.48, 37.23], [2.91, 4.59, 36.57], [2.23, 6.6, 35.88], [4.96, 4.51, 35.75], [0.17, 6.54, 35.09], [3.51, 3.49, 34.39], [0.16, 4.51, 33.64], [4.96, 6.55, 32.98], [2.22, 4.48, 32.9], [2.9, 6.51, 32.23], [0.78, 3.44, 31.5], [2.91, 4.47, 30.75], [2.26, 6.54, 30.07], [4.97, 4.45, 30.02], [0.19, 6.5, 29.34], [3.59, 3.32, 28.54], [0.23, 4.45, 27.94], [5.09, 6.5, 27.23], [2.33, 4.45, 27.19], [3.04, 6.37, 26.33], [1.11, 3.38, 25.87]], "largest_force_eV_per_A": 0.078}, "notes_on_the_results": {"warnings": ["The joined cell has rearranged, moving an atom of Ni in Ni₃S₂ by 1.3 Å, and another search could end elsewhere.", "Alone, the slab of Ni₃S₂ has rearranged, moving an atom of Ni by 2.0 Å. Its bare levels are that slab's, and the work is measured against it."]}, "run_times": ["structure search with the learned potential PET-MAD and D3 (317 atoms): 1,989 s on 16 vCPUs (AMD EPYC).", "r²SCAN+rVV10 potentials and edges of a bulk crystal in our DFT code (8 atoms): 8 s on 16 vCPUs (Intel Xeon).", "HSE06 band edges of a bulk crystal in our DFT code (8 atoms): 14 s on 16 vCPUs (Intel Xeon).", "r²SCAN+rVV10 relaxation of a slab in our DFT code, 3 runs (317 atoms): 1,020 to 1,765 s each on 60 vCPUs (AMD EPYC, Intel Xeon).", "r²SCAN+rVV10 single point of a slab in our DFT code, 3 runs (317 atoms): 629 to 838 s each on 60 vCPUs (Intel Xeon).", "r²SCAN+rVV10 relaxation of a slab in our DFT code, 4 runs (125 to 192 atoms): 277 to 614 s each on 16 vCPUs (AMD EPYC, Intel Xeon).", "r²SCAN+rVV10 single point of a slab in our DFT code, 4 runs (125 to 192 atoms): 232 to 552 s each on 16 vCPUs (Intel Xeon)."]}